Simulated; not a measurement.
{"formula": "Cu2UO2(AsO4)2", "space_group": "C2/m", "property": "magnetic ground state among collinear orders", "method": {"name": "r²SCAN", "program": "dft", "known_error": "On insulators without a U in our tests, it told rightly whether a magnet has a net moment or is an antiferromagnet in 124 of 135, missed measured ordered moments by 0.4 μB on average, and gave an order to 9 of 22 that really have none. Its competing phases and elements may have used any of our builds. Put on one zero, their energies agreed within 0.13 meV per atom in nine of ten, but about one magnetic run in fifty ended in another state."}, "notes": ["The moments are spins alone, and a site's is that within a sphere whose radius is about 0.4 of its atom's shortest bond.", "The values with spin–orbit coupling rest on a further run, with no atom moved and the spins started along c. All the others leave it out.", "With spin–orbit coupling a gap in r²SCAN is usually too narrow, so it needn't be nearer the real one than the gap without."], "caution": "Some of these results are doubtful; see the notes after them.", "structure": {"cell": {"a": 14.678, "b": 5.856, "c": 5.237, "beta": 109.89}, "sites": [["Cu", "4e", 0.25, 0.25, 0], ["U", "2c", 0, 0, 0.5], ["As", "4i", 0.3533, 0, 0.5946], ["O", "4i", 0.0984, 0, 0.8222], ["O", "4i", 0.2743, 0, 0.2654], ["O", "4i", 0.2837, 0, 0.7982], ["O", "8j", 0.0789, 0.2663, 0.345]], "relaxed_in": "r²SCAN", "starting_structure": "a guess, made by putting other elements into another crystal's structure, and relaxing or resizing it with learned potentials"}, "values": {"magnetic_order": "antiferromagnetic", "kind_of_order_is_decided_in_this_method": true, "net_moment_μB_per_formula_unit": 0.0, "site_moments_μB": {"Cu": [0.7, -0.7]}, "with_spin_orbit": {"sizes_of_spin_moments_μB": {"Cu": 0.69}}, "without_it_on_the_same_k_points": {"sizes_of_spin_moments_μB": {"Cu": 0.7}}, "list_of_orders": [{"order": "the ground state's order (spins opposed in all of the Cu–Cu pairs at 2.92 Å, all at 5.24 Å, none at 7.36 Å and all at 7.40 Å)", "energy_meV_per_magnetic_atom": -26}, {"order": "spins opposed in all of the Cu–Cu pairs at 2.92 Å, all at 5.24 Å, all at 7.36 Å and none at 7.40 Å", "energy_meV_per_magnetic_atom": -26}, {"order": "spins opposed in half of the Cu–Cu pairs at 2.92 Å, all at 5.24 Å, half at 7.36 Å and half at 7.40 Å", "energy_meV_per_magnetic_atom": -20}, {"order": "spins opposed in all of the Cu–Cu pairs at 2.92 Å, none at 5.24 Å, none at 7.36 Å and none at 7.40 Å", "energy_meV_per_magnetic_atom": -16.2}, {"order": "parallel spins", "energy_meV_per_magnetic_atom": 0}]}, "ground_state": {"method": "r²SCAN", "program": "dft", "energy_above_hull_meV_per_atom": 0}, "notes_on_the_results": {"notes": ["By their coarse meshes of k-points, the list's energies can be several meV off.", "Spins are opposed in all of the Cu–Cu pairs at 2.93 Å.", "This is the lowest state found from 11 collinear starts. The list's distances and energies, per Cu, are from rougher runs with fewer k-points, on the structure relaxed from parallel spins. With the two compared states relaxed and with the full k-points, this state lies 27 meV per Cu below parallel spins. The list leaves out further states, from −16.2 up.", "The ground state's band edges weren't searched for again with spin–orbit coupling, so its gap with that may be too wide.", "Without a U, the gap in r²SCAN of a compound with moments on an open d shell can be several times too narrow."]}}